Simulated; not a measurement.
{"formula": "Y4PdSi3", "space_group": "Pmm2", "property": "orbital make-up of the electronic states", "method": {"name": "r²SCAN, with Löwdin's projections of the states", "program": "our DFT code", "known_error": "In our tests on 61 crystals, our DFT code and VASP agreed within 0.05 eV on a centre and 1 point on a share nine times in ten, but another choice of orbitals often changes a share by 10 to 60% of itself, and typically moves a centre by 0.1 eV, or by 0.3 for an early metal's d and 0.7 for a metal's p."}, "notes": ["Our DFT code projects the states on free atoms' orbitals, made orthogonal by Löwdin's method, and our own script averages over energy, so counts and shares are approximate.", "A shell's centre is the mean energy of the middle 80% of its filled states, over all its element's atoms, and its marks are the means around their 10% and 90% points. Its count includes its share of the bonds, so a formally empty shell has one too.", "Energies are from the Fermi level, and states are counted down to −12 eV, or −17 for Y 4d and Si 3p. A shell may have gaps between its marks, so its centre is a mean and needn't be a level. Weight in a distant band can pull a mark far out, and the centre too.", "Densities of states are of both spins, and are converged to about 5%, except beside narrow peaks and in dips. Those at the Fermi level are averaged over about 0.1 eV, so beside a steep edge they take in its tail.", "The rest of the states lies in shells that aren't named, such as most elements' outer s, or in no orbital, as between the atoms. Most metals' empty p shells aren't projected on, so their neighbours' counts and shares take in part of that weight.", "The d shell of Y is wide enough to take in part of the neighbours' states, so its weight in the filled states and at the Fermi level can be too high."], "caution": "The crystal's structure or ground state is in some doubt; see the notes after the results.", "structure": {"cell": {"a": 3.918, "b": 4.22, "c": 10.762}, "sites": [["Y", "1a", 0, 0, 0], ["Y", "1b", 0, 0.5, 0.4961], ["Y", "1c", 0.5, 0, 0.2799], ["Y", "1d", 0.5, 0.5, 0.7764], ["Pd", "1a", 0, 0, 0.7154], ["Si", "1b", 0, 0.5, 0.2125], ["Si", "1c", 0.5, 0, 0.5597], ["Si", "1d", 0.5, 0.5, 0.0689]], "relaxed_in": "r²SCAN", "starting_structure": "a guess, made by putting other elements into a known structure and scaling its cell"}, "values": {"filled_shells": {"Y 4d": {"electrons_per_atom": 2.1, "centre_eV": -2.01, "lower_mark_eV": -6.0, "upper_mark_eV": -0.3}, "Pd 4d": {"electrons_per_atom": 9.2, "centre_eV": -3.55, "lower_mark_eV": -4.2, "upper_mark_eV": -2.4}, "Si 3p": {"electrons_per_atom": 3.0, "centre_eV": -2.77, "lower_mark_eV": -5.6, "upper_mark_eV": -0.8}}, "states_at_the_fermi_level_per_eV_per_atom": 0.52, "mean_states_per_eV_per_atom_in_ranges_from_the_fermi_level": {"−1.5 to 0 eV": 0.59, "−0.3 to 0 eV": 0.6, "0 to 0.3 eV": 0.54, "0 to 1.5 eV": 0.6}, "shares_at_the_fermi_level_percent": {"Y 4d": 66, "Si 3p": 16, "Pd 4d": 4, "the rest": 13}, "states_at_the_fermi_level_per_eV_per_atom_of_its_element": {"Y 4d": 0.69, "Pd 4d": 0.16, "Si 3p": 0.22}}, "ground_state": {"method": "r²SCAN", "program": "our DFT code", "energy_above_hull_meV_per_atom": 29, "magnetic_order": "ferromagnetic", "kind_of_order_is_decided_in_this_method": false}, "notes_on_the_results": {"notes": ["Within 1.5 eV of the Fermi level the density of states, per eV and atom and averaged over about 0.1 eV, is highest (0.80) at −0.80 eV. It stays above half of that from −1.38 to +1.38 eV. Within 1.5 eV of the Fermi level it is lowest (0.38) at −1.45 eV.", "The remaining notes are on the crystal's structure and ground state.", "DFT often gives a metal weak moments that the real one lacks, so this one's may not be real."]}, "run_times": {"this_property": ["Our DFT code, r²SCAN single point with density of states, 2 runs (8 atoms, 1,632-point k-mesh for the density of states, spin-polarised): 80 s (324 k-points) and 2.1 min (910 k-points) on 16 vCPUs (AMD EPYC)."]}}